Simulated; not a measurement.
{"property": "local vibrational modes of a defect", "host": "zinc-blende GaAs", "formula": "GaAs", "defect": "B on a site of Ga paired with Ga on a site of As", "symbol": "B_Ga–Ga_As", "charge": "-1", "method": "Plane-wave PAW DFT in VASP 6.6.1, in the meta-GGA r²SCAN, was to relax the defect in a supercell, of 64 sites with a 2×2×2 k-mesh, and find its modes by finite displacements. The form and spin that it starts from were the lowest at this charge in HSE06, in a search of many sites, shapes and spins in our DFT code, on an earlier build, in which this charge is stable for some Fermi levels. That leaves out states whose carrier spreads into the host's bands. Such a search misses a lower form in about 4% of cases.", "no_result_in_r²SCAN_in_that_cell": "Its highest filled level and its lowest empty one nearly coincide. So it has no wavenumbers here, which doesn't show that the real defect lacks local modes.", "run_times": ["r²SCAN relaxation, force constants and local modes, in VASP, with no result: 1,819 s on 32 vCPUs (Intel Xeon)."]}